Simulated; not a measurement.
{"formula": "Na4P2Se6", "space_group": "C2/m", "property": "band gap", "method": {"name": "HSE06, without phonons or spin–orbit coupling, but for the values that name the coupling", "program": "dft", "known_error": "In our tests on 150 semiconductors to which it gave 1 to 4 eV, HSE06 missed the measured gap by 0.3 eV on average, and was up to about 1 eV too narrow in ionic ones."}, "notes": ["HSE06's band edges were sought on its k-mesh, at points where the ground state's bands lie at or near their edges, and where its own levels pointed to a narrower gap. So a place that symmetry doesn't fix is usually taken from those bands, and is only rough.", "Coordinates of k are in the reciprocal axes of the conventional cell."], "structure": {"cell": {"a": 6.981, "b": 11.715, "c": 7.751, "beta": 106.29}, "sites": [["Na", "4g", 0, 0.1618, 0], ["Na", "4h", 0, 0.3196, 0.5], ["P", "4i", 0.4492, 0, 0.8456], ["Se", "4i", 0.2812, 0, 0.2468], ["Se", "8j", 0.2265, 0.3444, 0.2308]], "relaxed_in": "r²SCAN+rVV10", "starting_structure": "a guess, made by putting other elements into another crystal's structure, and relaxing or resizing it with learned potentials"}, "values": {"band_gap_eV": 2.75, "gap_type": "indirect", "valence_top_at": "zone-boundary point k = (0, 1, 0)", "conduction_bottom_at": "zone-boundary point k = (0, 0, 0.5)", "least_direct_gap_eV": 3.02, "least_direct_gap_at": "near k = (0.31, 1, −0.07)", "band_gap_with_spin_orbit_eV": 2.73}, "ground_state": {"method": "r²SCAN+rVV10", "program": "dft", "energy_above_hull_meV_per_atom": 0, "band_gap_eV": 2.16, "magnetic_order": "none"}, "notes_on_the_results": {"notes": ["The gap with spin–orbit coupling is HSE06's, less the 0.02 eV that the coupling takes from the gap in r²SCAN on this structure."]}, "run_times": {"this_property": ["HSE06 single point with band energies (12 atoms, 30 k-points, bands at 7 k-points): 19 s on 16 vCPUs (Intel Xeon).", "r²SCAN single point (12 atoms, 30 k-points): 12 s on 4 vCPUs (Intel Xeon).", "r²SCAN single point (12 atoms, 160 k-points): 11 s on 16 vCPUs (Intel Xeon).", "r²SCAN single point with band energies (12 atoms, 30 k-points, bands at 76 k-points): 12 s on 16 vCPUs (Intel Xeon).", "r²SCAN single point with band energies, 2 runs (12 atoms, 30 k-points): 13 s (bands at 10 k-points) and 22 s (bands at 40 k-points) on 4 vCPUs (Intel Xeon).", "r²SCAN+SOC single point with band energies (12 atoms, 30 k-points, with a search for the band edges over many further k-points): 18 s on 16 vCPUs (Intel Xeon).", "Together these used 19 vCPU-minutes.", "Of these, the runs added for a study of the band edges with spin–orbit coupling (methods run: r²SCAN, r²SCAN+SOC) used 14 vCPU-minutes.", "A calculation may also rest on runs that weren't added for it."]}}